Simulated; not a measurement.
{"formula": "CeMnH5", "space_group": "Cmcm", "property": "band gap", "method": {"name": "HSE06, without phonons or spin–orbit coupling", "program": "dft", "known_error": "In our tests on 44 magnetic insulators of 3d metals, HSE06 missed the measured gap, mostly an edge of absorption, by 0.7 eV on average, and was usually too wide."}, "notes": ["The least direct gap is taken within one spin.", "HSE06's band edges were sought on its k-mesh, at points where the ground state's bands lie at or near their edges, and where its own levels pointed to a narrower gap. So a place that symmetry doesn't fix is usually taken from those bands, and is only rough.", "HSE06 can hold up moments and open a false gap in a compound that is really a metal, as many with one d electron or a mixed valence are.", "Coordinates of k are in the reciprocal axes of the conventional cell.", "The remaining notes are on the crystal's structure and ground state.", "r²SCAN leaves the 4f electron of trivalent Ce at the Fermi level, which can make an insulator a metal. A partly filled 4f shell has several states in r²SCAN, and a calculation can end in one that is up to 0.1 eV per atom above the lowest.", "r²SCAN can give a metal moments that are too large, or that the real one lacks, and can choose the wrong order."], "caution": "The crystal's structure or ground state is in some doubt; see the notes after the results.", "values": {"band_gap_eV": 1.32, "gap_type": "indirect", "valence_top_at": "zone-boundary point k = (0.5, 0.5, 0)", "conduction_bottom_at": "Γ", "least_direct_gap_eV": 1.59, "least_direct_gap_at": "near k = (0.23, 0.35, 0.02)", "sizes_of_the_largest_moments_within_atomic_spheres_μB": {"Ce": 0.93, "Mn": 0.78}}, "structure": {"cell": {"a": 4.809, "b": 7.968, "c": 6.21}, "sites": [["Ce", "4c", 0, 0.3486, 0.25], ["Mn", "4a", 0, 0, 0], ["H", "4c", 0, 0.9023, 0.25], ["H", "16h", 0.2477, 0.3775, 0.5726]], "relaxed_in": "r²SCAN", "starting_structure": "a guess, made by putting other elements into another crystal's structure, and relaxing or resizing it with learned potentials"}, "ground_state": {"method": "r²SCAN", "program": "dft", "energy_above_hull_meV_per_atom": 10, "band_gap_eV": 0.0, "magnetic_order": "ferrimagnetic"}, "notes_on_the_results": {"notes": ["Both edges belong to the spin of the positive moments.", "The structure was relaxed as a metal's, since r²SCAN leaves it no gap.", "The remaining notes are on the crystal's structure and ground state.", "The crystal's relaxation began in space group C2/m with 14 atoms in the primitive cell, and ended within 0.03 Å of the higher symmetry of space group Cmcm.", "The ground state's bands, in r²SCAN, touch or overlap only slightly, and that functional can close a real gap."]}, "run_times": {"this_property": ["HSE06 single point with band energies, 6 runs (14 atoms, 144 k-points, spin-polarised): from 12 min (bands at 1 k-point) to 43 min (bands at 15 k-points) on 16 vCPUs, summing to 2.0 h."]}}